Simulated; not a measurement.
{"property": "how strain changes a point defect's energies", "host": "wurtzite GaN", "formula": "GaN", "defect": "O on a site of N paired with an interstitial H", "symbol": "O_N–H_i", "method": "Plane-wave PAW DFT, in a supercell of 156 sites with one k-point away from Γ, Gaussian smearing of 0.01 eV and no symmetry, at 0 K and without vibrations, dispersion or spin–orbit coupling. Each charge starts from its own lowest site, structure and spin, which a search of many sites, rebonded shapes and random moves had found in r²SCAN and HSE06, without strain and with an older build. HSE06 relaxed the atoms to 0.005 eV/Å without strain, and to 0.01 at each strain of the series. DD-r²SCAN and r²SCAN each moved the atoms again, without strain. Each method has its own lattice and elastic constants, and its cutoff's middle is 510 eV in HSE06, 570 eV in DD-r²SCAN and 570 eV in r²SCAN. DD-r²SCAN is a dielectric-dependent global hybrid on r²SCAN, whose 18.4% of exact exchange is the inverse of r²SCAN's optical permittivity. G₀W₀ gives only the slope of the host's gap, on r²SCAN's orbitals and lattice and among 6×6×2 k-points, and warned that its gap or screening isn't converged. Each relaxed cell was searched for lower electronic states. A strained one starts from the unstrained structure and magnetic order, so another form may come lower under strain. Dipoles come from the stress less the perfect supercell's, averaged over the defect's own symmetry. Charged formation energies have Kumagai and Oba's correction, with r²SCAN's static permittivity and its slope in the strain. Their dipoles take the band edge's own slope, in place of the program's estimated offset.", "known_error": "Against measurements, and as a share of their mean size, HSE06 missed the volumes of 12 dopants in Si, Ge, GaAs and diamond by 20% on average, the pressure shifts of 16 levels in Si, Ge, GaAs and InP by 19%, and the traceless dipoles of 6 defects in Si and diamond by 26%, with every clear sign right. Most of those levels' shifts are largely the band's own. No other host was checked, and so no oxide or nitride.", "definitions": "Strain and stress are positive in tension. The conventional cell's a lies along x and its b in the plane of x and y, and tensors are listed as xx, yy, zz, yz, xz and xy. The elastic dipole is minus the formation energy's slope in the strain, with the atoms' chemical potentials fixed. The relaxation volume is that energy's slope in the pressure, where 1 Å³ is 6.24 meV/GPa. It's the crystal's change of volume at a fixed number of sites. An atom's listed neighbours are only its nearest, and may leave out bonds that are over about a tenth longer. A charged defect's values depend on where its electrons go, and have the Fermi level tied to the valence band's top unless they name the conduction band. Where a strain splits either edge, dipoles and slopes take its mean, while the series takes the highest valence state and the lowest conduction one. Under biaxial strain the crystal is a film on the named plane with a free face, and under uniaxial stress a bar along the named direction with free sides, both by linear elasticity. Slopes are for the printed orientation under each equivalent plane or direction. The series takes at each sign the one that lowers the energy most, as if the defect could turn. Each charge is oriented and turned by itself, so the difference of two charges' printed slopes needn't be a level's. The values hold only for the printed form and its copies under the host's symmetry. Any form on an unlike site or along an unlike bond (basal instead of along c, or the reverse) wasn't strained, though it can lie close in energy and have slopes of the other sign.", "notes": ["At the charge +2: In the search this pair lay above its separated parts at every Fermi level, so it isn't bound, and would last only while they can't move."], "host_crystal": {"space_group": "P6_3mc", "a_b_c_Å": {"HSE06": [3.185, 3.185, 5.178], "DD-r²SCAN": [3.171, 3.171, 5.157], "r²SCAN": [3.184, 3.184, 5.184]}, "volume_per_atom_Å3": {"HSE06": 11.37, "DD-r²SCAN": 11.23, "r²SCAN": 11.38}, "bulk_modulus_GPa": {"HSE06": 199, "DD-r²SCAN": 209, "r²SCAN": 196}, "elastic_constants_in_HSE06_GPa": {"C11": 368, "C12": 134, "C13": 96, "C33": 402, "C44": 101, "C66": 117}, "band_gap_eV": {"HSE06": 3.22, "DD-r²SCAN": 3.81, "r²SCAN": 2.37}, "gap_under_pressure_meV_per_GPa": {"HSE06": 38.6, "DD-r²SCAN": 37.6, "r²SCAN": 35.7, "G₀W₀": 46.2}, "dipole_to_add_per_unit_charge_for_the_conduction_band_in_HSE06_eV": [5.9, 5.9, 11.2, 0.0, 0.0, 0.0]}, "states": [{"charge": 2, "net_spin_μB": 0, "structure_in_HSE06": {"point_group_within_0.1_Å": "1", "in_words": "One O has 4 Ga at 2.00 to 2.05 Å, and lies on a site of N, which in the perfect crystal has 4 neighbours at a mean 1.95 Å. One H lies between the sites, with 1 N at 1.03 Å.", "nearest_atoms_Å": ["O -0.30 0.78 -1.16", "H 0.30 -0.78 1.16", "N 1.14 -0.21 1.35", "Ga 1.38 -0.17 -0.62", "Ga -0.31 2.70 -0.50", "Ga -1.97 -0.18 -0.49", "Ga -0.31 0.77 -3.21"]}, "Bader_charges_and_volumes_in_HSE06": "O -1.36 e and 12.9 Å³; H +0.37 e and 2.2 Å³; the perfect host's Ga +1.69 e and 9.1 Å³; the perfect host's N -1.69 e and 13.7 Å³", "elastic_dipole_eV": {"HSE06": [7.1, 9.1, 3.7, -0.6, -0.9, -2.2], "DD-r²SCAN": [7.2, 9.3, 3.5, -0.7, -1.0, -2.3], "r²SCAN": [7.8, 9.8, 3.9, -0.6, -1.0, -2.2]}, "relaxation_volume_Å3": {"HSE06": 5.3, "DD-r²SCAN": 5.1, "r²SCAN": 5.8}, "relaxation_volume_with_the_Fermi_level_at_the_conduction_band_Å3": {"HSE06": 17.7, "DD-r²SCAN": 17.2, "r²SCAN": 17.3}, "slopes_of_the_formation_energy": {"meV_per_%_of_biaxial_strain": {"(0 0 1)": {"HSE06": -145, "DD-r²SCAN": -148, "r²SCAN": -158}}, "meV_per_%_of_strain_under_uniaxial_stress": {"[1 0 0]": {"HSE06": -36, "DD-r²SCAN": -36, "r²SCAN": -40}, "[1 1 0]": {"HSE06": -31, "DD-r²SCAN": -30, "r²SCAN": -34}, "[0 1 0]": {"HSE06": -81, "DD-r²SCAN": -83, "r²SCAN": -85}}}}, {"charge": 0, "net_spin_μB": 0, "structure_in_HSE06": {"point_group_within_0.1_Å": "m", "in_words": "One H lies between the sites, with 2 Ga at 1.71 Å. One O has 2 Ga at 1.92 to 1.93 Å, 2 Ga at 2.13 Å and 1 H at 2.24 Å, and lies 0.25 Å from a site of N, which in the perfect crystal has 4 neighbours at a mean 1.95 Å.", "nearest_atoms_Å": ["H 0.78 -0.45 0.66", "O -0.78 0.45 -0.66", "Ga 1.03 1.18 0.19", "Ga -0.50 -1.48 0.19", "Ga -2.30 1.33 0.12", "Ga -0.64 0.37 -2.58"]}, "Bader_charges_and_volumes_in_HSE06": "H -0.54 e and 5.0 Å³; O -1.37 e and 12.6 Å³", "elastic_dipole_eV": {"HSE06": [4.5, 3.2, 6.4, 0.2, -0.3, -1.1], "DD-r²SCAN": [4.5, 3.1, 6.5, 0.2, -0.3, -1.1], "r²SCAN": [4.5, 3.2, 6.5, 0.2, -0.3, -1.2]}, "relaxation_volume_Å3": {"HSE06": 3.8, "DD-r²SCAN": 3.6, "r²SCAN": 3.8}, "slopes_of_the_formation_energy": {"meV_per_%_of_biaxial_strain": {"(0 0 1)": {"HSE06": -46, "DD-r²SCAN": -44, "r²SCAN": -46}}, "meV_per_%_of_strain_under_uniaxial_stress": {"[1 0 0], [0 1 0]": {"HSE06": -24, "DD-r²SCAN": -24, "r²SCAN": -24}, "[1 1 0]": {"HSE06": 1, "DD-r²SCAN": 3, "r²SCAN": 2}}}}], "levels": [{"transition": "(+2/0)", "above_the_valence_band_eV": {"HSE06": 2.1, "DD-r²SCAN": 2.29, "r²SCAN": 1.49}, "growth_of_its_distance_from_the_valence_band_meV_per_GPa": {"HSE06": -5, "DD-r²SCAN": -5, "r²SCAN": -6}, "growth_of_its_distance_from_the_conduction_band_meV_per_GPa": {"HSE06": 43, "DD-r²SCAN": 42, "r²SCAN": 42}}], "agreement_of_the_methods": "Each of the defect's volumes and slopes has 3 methods. Of the 11 that aren't close to zero, they agree on every sign, and their range is a median 6% of the largest size. They agree on the order of the charges' volumes.", "series_in_HSE06": {"hydrostatic_pressure": {"volume_change_%": [-1.5, 0.0, 1.5], "pressure_GPa": [3.09, 0.0, -2.88], "band_gap_eV": [3.341, 3.225, 3.11], "charge_+2": {"change_in_formation_energy_meV": [100, 0, -101], "the_same_at_the_conduction_band_meV": [332, 0, -331], "mean_distance_from_O_to_its_4_nearest_Ga_Å": [2.018, 2.03, 2.043], "mean_distance_from_H_to_its_1_nearest_N_Å": [1.032, 1.032, 1.033]}, "charge_0": {"change_in_formation_energy_meV": [71, 0, -70], "mean_distance_from_H_to_its_2_nearest_Ga_Å": [1.709, 1.712, 1.715], "mean_distance_from_O_to_its_4_nearest_Ga_Å": [2.015, 2.027, 2.039]}, "(+2/0)_above_the_valence_band_eV": [2.087, 2.102, 2.117]}, "biaxial_strain_on_(0 0 1)": {"strain_%": [-2.0, -1.0, 0.0, 1.0, 2.0], "stress_GPa": [-9.77, -4.71, 0.0, 4.37, 8.4], "volume_change_per_unit_strain": 1.52, "band_gap_eV": [3.321, 3.282, 3.225, 3.094, 2.944], "rise_of_the_valence_top_beyond_its_mean_slope_meV": [15, 4, 0, 62, 137], "charge_+2": {"change_in_formation_energy_meV": [296, 148, 0, -33, -68], "the_same_at_the_conduction_band_meV": [488, 262, 0, -295, -630], "mean_distance_from_O_to_its_4_nearest_Ga_Å": [2.006, 2.018, 2.03, 2.043, 2.057], "mean_distance_from_H_to_its_1_nearest_N_Å": [1.032, 1.032, 1.032, 1.033, 1.032]}, "charge_0": {"change_in_formation_energy_meV": [76, 42, 0, -50, -109], "mean_distance_from_H_to_its_2_nearest_Ga_Å": [1.697, 1.704, 1.712, 1.719, 1.726], "mean_distance_from_O_to_its_4_nearest_Ga_Å": [2.003, 2.015, 2.027, 2.04, 2.054]}, "(+2/0)_above_the_valence_band_eV": [1.992, 2.049, 2.102, 2.093, 2.081]}, "uniaxial_stress_along_[1 0 0]_unless_another_is_named": {"strain_%": [-1.0, 0.0, 1.0], "stress_GPa": [-3.15, 0.0, 3.02], "volume_change_per_unit_strain": 0.52, "band_gap_eV": [3.206, 3.225, 3.166], "rise_of_the_valence_top_beyond_its_mean_slope_meV": [39, 0, 36], "charge_+2": {"direction": ["[1 1 0]", null, "[0 1 0]"], "change_in_formation_energy_meV": [104, 0, -12], "the_same_at_the_conduction_band_meV": [66, 0, -130], "mean_distance_from_O_to_its_4_nearest_Ga_Å": [2.025, 2.03, 2.034], "mean_distance_from_H_to_its_1_nearest_N_Å": [1.032, 1.032, 1.032]}, "charge_0": {"direction": ["[1 1 0]", null, "[1 0 0]"], "change_in_formation_energy_meV": [-2, 0, -27], "mean_distance_from_H_to_its_2_nearest_Ga_Å": [1.699, 1.712, 1.709], "mean_distance_from_O_to_its_4_nearest_Ga_Å": [2.024, 2.027, 2.033]}, "(+2/0)_above_the_valence_band_eV": [2.048, 2.102, 2.094]}}, "run_times": ["HSE06 relaxation and search for lower states of the perfect supercell, in the DFT code (156 atoms): 30 s on one H200.", "HSE06 relaxation and search for lower states, in the DFT code (157 atoms): 34 s on one H100.", "HSE06 relaxations and searches for lower states under strain of the perfect supercell, in the DFT code, 4 runs (156 atoms): 46 to 88 s each on one H200.", "HSE06 relaxations and searches for lower states under strain of the perfect supercell, in the DFT code (156 atoms): 52 s on one H100.", "HSE06 relaxations and searches for lower states under strain, in the DFT code (157 atoms): 198 s on one H100.", "HSE06 relaxation and search for lower states, in the DFT code (157 atoms): 38 s on one H200.", "HSE06 relaxations and searches for lower states under strain, in the DFT code (157 atoms): 175 s on one H200.", "DD-r²SCAN relaxation and search for lower states of the perfect supercell, in the DFT code (156 atoms): 40 s on one H200.", "DD-r²SCAN relaxation and search for lower states, in the DFT code, 2 runs (157 atoms): 43 to 45 s each on one H200.", "r²SCAN relaxation and search for lower states of the perfect supercell, in the DFT code (156 atoms): 181 s on 8 vCPUs (AMD EPYC).", "r²SCAN relaxation and search for lower states, in the DFT code, 2 runs (157 atoms): 114 to 120 s each on 8 vCPUs (AMD EPYC)."]}